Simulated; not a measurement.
{"series": "Paramagnetic pairs with F on a site of O in rock-salt MgO, at the charge +1", "what_changes": "its partner (a small v is a vacancy)", "about": "These values are gathered from the members' own records, and the series may have further members that aren't given here. A pair of members is compared in the methods that have both. The methods disagree on it if two put it in opposite orders, each by more than any stated margin, and it's otherwise too close to tell if one is within that margin. Signs are counted likewise. A percentage is null where the mean size is within the margin. Agreement between methods doesn't show that they're right.", "quantities": [{"quantity": "the principal hyperfine coupling of ²⁵Mg, for the shell and along the axis where it's largest in HSE06, in MHz", "methods_and_checks": ["These are calculated by DFT in VASP, in HSE06, a dielectric-dependent PBE0, r²SCAN and PBEsol, all at HSE06's static structure, with no spin–orbit coupling. Even in the hybrids, a small isotropic part can be off by tens of per cent or more for that reason, as each record's tests on radicals show. Each cell has one k-point. For the same spin density a coupling goes as 1/S. Against measured couplings, HSE06's median error in size was 7% for nuclei other than transition-metal guests' own, which passed our check, and 39% for those, which missed it: d³ and d⁵ ions were too small, and the d⁷ and d⁸ ions of Co, Ni and Cu too large."], "members": [{"member": "B_Mg, S = 1/2", "HSE06": -4.16, "DD-PBE0": -3.63, "r²SCAN": -4.22, "PBEsol": -6.66}, {"member": "F_O, S = 1/2", "note": "never the lowest charge", "HSE06": -82.2, "DD-PBE0": -86.9, "r²SCAN": -76.7, "PBEsol": -64.5}, {"member": "Ga_Mg, S = 1/2", "note": "never the lowest charge", "HSE06": -5.35, "DD-PBE0": -4.94, "r²SCAN": -5.51, "PBEsol": -6.86}, {"member": "H_i, S = 1/2", "note": "never the lowest charge", "HSE06": 3.68, "DD-PBE0": 3.86, "r²SCAN": 3.24, "PBEsol": 2.9}, {"member": "N_O, S = 1/2", "HSE06": -8.04, "DD-PBE0": -8.74, "r²SCAN": -7.04, "PBEsol": -5.98}, {"member": "Sc_Mg, S = 1/2", "HSE06": 0.8, "DD-PBE0": 0.88, "r²SCAN": 0.62, "PBEsol": -2.88}, {"member": "v_Mg, S = 1", "HSE06": 3.24, "DD-PBE0": 3.22, "r²SCAN": 2.35, "PBEsol": 1.57}], "agreement": {"margin": 1.0, "all methods": {"on_each_member's_sign": {"agree": 6, "disagree": 0, "too_close_to_tell": 1}, "on_each_pair's_order": {"agree": 17, "disagree": 0, "too_close_to_tell": 4}}, "DD-PBE0 against HSE06": {"on_each_member's_sign": {"agree": 6, "disagree": 0, "too_close_to_tell": 1}, "on_each_pair's_order": {"agree": 20, "disagree": 0, "too_close_to_tell": 1}, "mean_difference": -0.603, "mean_absolute_difference_as_percent_of_the_mean_size": 6.2, "mean_absolute_difference_in_changes_between_members_as_percent_of_their_mean_size": 6.3}, "r²SCAN against HSE06": {"on_each_member's_sign": {"agree": 6, "disagree": 0, "too_close_to_tell": 1}, "on_each_pair's_order": {"agree": 20, "disagree": 0, "too_close_to_tell": 1}, "mean_difference": 0.681, "mean_absolute_difference_as_percent_of_the_mean_size": 7.7, "mean_absolute_difference_in_changes_between_members_as_percent_of_their_mean_size": 7.7}, "PBEsol against HSE06": {"on_each_member's_sign": {"agree": 6, "disagree": 0, "too_close_to_tell": 1}, "on_each_pair's_order": {"agree": 17, "disagree": 0, "too_close_to_tell": 4}, "mean_difference": 1.37, "mean_absolute_difference_as_percent_of_the_mean_size": 27.8, "mean_absolute_difference_in_changes_between_members_as_percent_of_their_mean_size": 25.9}}}, {"quantity": "the principal hyperfine coupling of ¹⁷O, for the shell and along the axis where it's largest in HSE06, in MHz", "methods_and_checks": ["These are calculated by DFT in VASP, in HSE06, a dielectric-dependent PBE0, r²SCAN and PBEsol, all at HSE06's static structure, with no spin–orbit coupling. Even in the hybrids, a small isotropic part can be off by tens of per cent or more for that reason, as each record's tests on radicals show. Each cell has one k-point. For the same spin density a coupling goes as 1/S. Against measured couplings, HSE06's median error in size was 7% for nuclei other than transition-metal guests' own, which passed our check, and 39% for those, which missed it: d³ and d⁵ ions were too small, and the d⁷ and d⁸ ions of Co, Ni and Cu too large."], "members": [{"member": "B_Mg, S = 1/2", "HSE06": -84.8, "DD-PBE0": -83.6, "r²SCAN": -91.6, "PBEsol": -90.5}, {"member": "F_O, S = 1/2", "note": "never the lowest charge", "HSE06": -87.2, "DD-PBE0": -89.2, "r²SCAN": -84.7, "PBEsol": -78.1}, {"member": "Ga_Mg, S = 1/2", "note": "never the lowest charge", "HSE06": -133.0, "DD-PBE0": -136.0, "r²SCAN": -135.0, "PBEsol": -126.0}, {"member": "H_i, S = 1/2", "note": "never the lowest charge", "HSE06": -122.0, "DD-PBE0": -125.0, "r²SCAN": -128.0, "PBEsol": -113.0}, {"member": "N_O, S = 1/2", "HSE06": -18.6, "DD-PBE0": -18.4, "r²SCAN": -21.5, "PBEsol": -19.4}, {"member": "Sc_Mg, S = 1/2", "HSE06": -9.23, "DD-PBE0": -9.46, "r²SCAN": -14.4, "PBEsol": -20.0}, {"member": "Ti_Mg, S = 1", "note": "the PAW file's error in its metal's a is large", "HSE06": 5.03, "DD-PBE0": 4.57, "r²SCAN": 1.12, "PBEsol": 6.61}, {"member": "v_Mg, S = 1", "HSE06": -136.0, "DD-PBE0": -149.0, "r²SCAN": -128.0, "PBEsol": -75.6}], "agreement": {"margin": 1.0, "all methods": {"on_each_member's_sign": {"agree": 8, "disagree": 0}, "on_each_pair's_order": {"agree": 22, "disagree": 5, "too_close_to_tell": 1}}, "DD-PBE0 against HSE06": {"on_each_member's_sign": {"agree": 8, "disagree": 0}, "on_each_pair's_order": {"agree": 28, "disagree": 0}, "mean_difference": -2.54, "mean_absolute_difference_as_percent_of_the_mean_size": 3.9, "mean_absolute_difference_in_changes_between_members_as_percent_of_their_mean_size": 6.5}, "r²SCAN against HSE06": {"on_each_member's_sign": {"agree": 8, "disagree": 0}, "on_each_pair's_order": {"agree": 25, "disagree": 2, "too_close_to_tell": 1}, "mean_difference": -2.03, "mean_absolute_difference_as_percent_of_the_mean_size": 6.3, "mean_absolute_difference_in_changes_between_members_as_percent_of_their_mean_size": 8.2}, "PBEsol against HSE06": {"on_each_member's_sign": {"agree": 8, "disagree": 0}, "on_each_pair's_order": {"agree": 22, "disagree": 5, "too_close_to_tell": 1}, "mean_difference": 8.73, "mean_absolute_difference_as_percent_of_the_mean_size": 17.5, "mean_absolute_difference_in_changes_between_members_as_percent_of_their_mean_size": 31.6}}}]}